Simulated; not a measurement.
{"formula": "Ba3VS5", "space_group": "Pnma", "property": "orbital make-up of the electronic states", "method": {"name": "r²SCAN+rVV10, with Löwdin's projections of the states", "program": "our DFT code", "known_error": "In our tests on 61 crystals, our DFT code and VASP agreed within 0.05 eV on a centre and 1 point on a share nine times in ten, but another choice of orbitals often changes a share by 10 to 60% of itself, and typically moves a centre by 0.1 eV, or by 0.3 for an early metal's d and 0.7 for a metal's p."}, "notes": ["Our DFT code projects the states on free atoms' orbitals, made orthogonal by Löwdin's method, and our own script averages over energy, so counts and shares are approximate.", "A shell's centre is the mean energy of the middle 80% of its filled states, over all its element's atoms, and its marks are the means around their 10% and 90% points. Its count includes its share of the bonds, so a formally empty shell has one too.", "Energies are from the valence-band top, and states are counted down to −17 eV. A shell may have gaps between its marks, so its centre is a mean and needn't be a level. Weight in a distant band can pull a mark far out, and the centre too.", "The shares of the highest filled and the lowest empty state are means over any states that are degenerate with them. Those within 0.3 eV can differ, since a flatter band nearby can outweigh that state.", "The rest of the states lies in shells that aren't named, such as most elements' outer s, or in no orbital, as between the atoms. Most metals' empty p shells aren't projected on, so their neighbours' counts and shares take in part of that weight.", "The empty d shell of Ba is projected on for the shares, and not for the counts.", "The d shell of Ba is wide enough to take in part of the neighbours' states, so its weight in the filled states can be too high.", "These states are calculated without spin–orbit coupling, which would split Ba 5p.", "The remaining notes are on the crystal's structure and ground state.", "Without a U, the gap in r²SCAN+rVV10 of a compound with moments on an open d shell can be several times too narrow.", "r²SCAN+rVV10 can choose the wrong magnetic order, or give one to a crystal that really has none."], "structure": {"cell": {"a": 11.946, "b": 9.568, "c": 8.63}, "sites": [["Ba", "4c", 0.0216, 0.25, 0.1078], ["Ba", "8d", 0.1817, 0.0205, 0.587], ["V", "4c", 0.4048, 0.25, 0.8088], ["S", "4c", 0.2247, 0.25, 0.8633], ["S", "4c", 0.2646, 0.25, 0.3215], ["S", "4c", 0.4929, 0.25, 0.0281], ["S", "8d", 0.0526, 0.559, 0.1841]], "relaxed_in": "r²SCAN+rVV10", "starting_structure": "a guess, made by putting other elements into another crystal's structure, and relaxing or resizing it with learned potentials"}, "values": {"filled_shells": {"Ba 5p": {"electrons_per_atom": 6.0, "centre_eV": -13.13, "lower_mark_eV": -13.9, "upper_mark_eV": -12.1}, "V 3d": {"electrons_per_atom": 3.8, "centre_eV": -3.16, "lower_mark_eV": null, "upper_mark_eV": -0.2}, "S 3p": {"electrons_per_atom": 5.1, "centre_eV": -2.94, "lower_mark_eV": -4.2, "upper_mark_eV": -1.4}}, "shares_within_0.3_eV_of_the_valence_band_top_percent": {"V 3d": 63, "S 3p": 27, "Ba 5d": 7, "the rest": 3}, "shares_within_0.3_eV_of_the_conduction_band_bottom_percent": {"V 3d": 65, "S 3p": 25, "Ba 5d": 6, "the rest": 4}, "shares_of_the_highest_filled_state_percent": {"V 3d": 63, "S 3p": 29, "Ba 5d": 6, "the rest": 2}, "shares_of_the_lowest_empty_state_percent": {"V 3d": 67, "S 3p": 25, "Ba 5d": 5, "the rest": 4}}, "ground_state": {"method": "r²SCAN+rVV10", "program": "our DFT code", "energy_above_hull_meV_per_atom": 0, "magnetic_order": "antiferromagnetic"}, "notes_on_the_results": {"notes": ["Part of V 3d lies far down, among the s bands, which pull its lower mark down to −6.1 eV, so that isn't given as a value.", "The highest energy at which Ba 5p holds most of the states is −11.92 eV, with no empty range between that and the next filled states."]}, "run_times": {"this_property": ["Our DFT code, r²SCAN+rVV10 single point with density of states, 2 runs (36 atoms, 36 k-points, 210-point k-mesh for the density of states, spin-polarised): 8.0 to 8.8 min each on 16 vCPUs (AMD EPYC).", "Of these, the runs added for the analysis of the shells (methods run: r²SCAN+rVV10) used 2.3 vCPU-hours.", "Of these, the runs added for the analysis of the band edges (methods run: r²SCAN+rVV10) used 2.1 vCPU-hours.", "A calculation may also rest on runs that weren't added for it."]}}